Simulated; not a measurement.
{"reaction": "TiF4 + Ga(CH3)3 → Ti(CH3)F3 + Ga(CH3)2F", "what": "Exchange of ligands in the gas: F on Ti changes places with CH3 on the Ga of Ga(CH3)3.", "about": "One reaction of two uncharged molecules in the gas. The first is a precursor for atomic layer or chemical vapour deposition, a fragment of one or the product of its earlier exchanges, and the other a co-reactant, etchant, by-product or radical that it may meet. Such reactions run where doses overlap, and are only analogues of those on a surface. The reaction was listed by rule, so the same pair may react faster in another way, and its molecules may never have been made. Each is taken as a monomer, though some, such as BH3 and many of Al's, dimerise. Formulas show which atoms are joined, and no multiple bonds.", "method": {"program": "PySCF 2.15.1, in Gaussian basis sets with density fitting. Elements beyond Kr have scalar-relativistic core potentials, and lighter ones no relativity.", "search": "The learned potential OrbMol-v2 searched each molecule's shapes, conformers and spins. It sought the path from random guesses with the bonds half made, and by drawing the free molecules together, and followed each saddle down on both sides. Isomers of one complex are taken to interconvert freely.", "structures": "The lowest few forms of each molecule and the lowest path's saddles were relaxed in ωB97X-D3(BJ), in def2-TZVP with def2-SVP on C and H. So were that path's intermediates, and the reactants' complex and the deepest one where the potential binds them by over 34 kJ/mol, in one whole spin. That functional also gave the harmonic vibrations (by finite differences), the dipoles, the Mayer bond orders and the Hirshfeld charges, whose free atoms are spherical, spin-restricted Hartree–Fock ones.", "energies": "Single points on those structures in def2-TZVPD, with no counterpoise correction. ωB97M-V is the main method, and each molecule has the spin that is lowest in it. Open shells are unrestricted, and so is a singlet saddle, pair's complex or molecule with a partly filled d shell, where ωB97X-D3(BJ) finds that lower. Those states were tested for stability only in that functional, from which the others start. The d⁰ molecules of Cr, Ru and Os were tested too, unless a doubt says otherwise, but are taken as open shells only where all four functionals prefer that by 8 kJ/mol or more, since exact exchange favours it. Other singlet molecules are restricted and untested. r²SCAN has no exact exchange, and usually puts barriers too low. Spin–orbit coupling is left out, but for the levels of free O, OH and halogen atoms, which are from separate first-order PBE0 runs in our DFT code.", "CCSD(T)": "On restricted Hartree–Fock orbitals with a frozen core, in def2-TZVPP, plus MP2's change on going to def2-QZVPP. It isn't extrapolated to a complete basis. Transition metals' outer s and p shells, and the d shells of Ga to Br and In to I, are correlated in these valence bases with no counterpoise correction, which overbinds their saddles and complexes (by up to 26 kJ/mol, or 39%, in a few tests in MP2).", "thermal_terms": "Ideal gases at 1 bar, of rigid rotors with unscaled harmonic vibrations, each in one conformer. The entropy of modes under about 100 cm⁻¹ is damped by Grimme's formula. All the methods share these terms."}, "known_errors": ["Against measurements on small molecules, ωB97M-V missed three of our five marks. Its reaction enthalpies are off by 7 kJ/mol on average (8%) in 27 cases with no transition metal, which passed, and by 20 (24%) in 14 with one, which missed. Its 16 rates of abstraction are off threefold on average, which passed. Its 12 other rates are off twentyfold, and their changes between like cases by 106%, which missed. The worst are its only two of transition metals: Ti(NMe2)4 with NH3 is ten million times too slow, for no known reason, and Fe(CO)4 with H2, which changes spin, 20,000 times too fast. Its 20 activation energies are off by 7 kJ/mol (42%), which missed. In that order CCSD(T), which lacks that Ti case, is off by 6%, 16%, elevenfold, eightfold and 21%. Four more cases have no calculated rate. Nearly all the rates are of silanes and germanes, and none is of Mo, W, Ru, Rh or Ir, nor of an exchange between centres, a silylation, an addition to an oxo or a transfer of O.", "In 47 random cases with a rate, most of them small, a separate search from other random starts gave one over ten times higher in 1 (2%), by 300,000 times, and over ten times lower in 2.", "DFT refines only the potential's lowest saddle for a stage, unless that fails. "], "molecules": {"TiF4": {"spin": "singlet", "reacting_bonds": ["Ti–F 1.74 Å, order 0.98"], "dipole_D": 0.0, "symmetry_number": 12}, "Ga(CH3)3": {"spin": "singlet", "reacting_bonds": ["Ga–C 1.97 Å, order 1.03"], "charges_e": ["Ga +0.52"], "dipole_D": 0.0, "symmetry_number": 6}, "Ti(CH3)F3": {"spin": "singlet", "reacting_bonds": ["Ti–C 2.03 Å, order 1.15"], "dipole_D": 1.6, "symmetry_number": 3}, "Ga(CH3)2F": {"spin": "singlet", "reacting_bonds": ["Ga–F 1.78 Å, order 0.93"], "charges_e": ["Ga +0.59"], "dipole_D": 2.86, "symmetry_number": 2}}, "reaction_enthalpy_at_298_K_kJ_mol": {"ωB97M-V": 54.0, "PW6B95-D3(BJ)": 52.0, "PBE0-D3(BJ)": 57.7, "r²SCAN-D4": 61.8, "CCSD(T)": 54.9, "range": "9.8 kJ/mol, 17% of their mean size", "signs": "agree"}, "of_which_zero_point_kJ_mol": -1.8, "reaction_entropy_at_298_K_J_mol_K": 23.5, "ωB97M-V_reaction_free_energy_at_1_bar_kJ_mol": {"100 °C": 45.0, "200 °C": 42.3, "300 °C": 39.6, "400 °C": 36.7}, "paths": [{"whole_spin": "singlet", "tries": 192, "path": "The lowest found, which DFT didn't confirm whole, so it has no rate. A lower one may exist.", "stages": [{"saddle_between": "the reactants' complex and an intermediate with both the old and the new bonds, by descents on the potential, whose saddle is like this one", "imaginary_mode_cm-1": "50i", "enthalpy_over_the_free_reactants_at_298_K_kJ_mol": {"ωB97M-V": -0.4, "PW6B95-D3(BJ)": -1.4, "PBE0-D3(BJ)": 2.2, "r²SCAN-D4": -9.1, "CCSD(T)": -11.4, "range": "13.6 kJ/mol, of values near zero", "signs": "differ"}, "of_which_zero_point_kJ_mol": 7.6, "entropy_at_298_K_J_mol_K": -177.4, "parting": ["Ti–F 1.93 Å, order 0.52", "Ga–C 2.16 Å, order 0.47"], "forming": ["Ti–C 2.32 Å, order 0.66", "Ga–F 1.97 Å, order 0.38"], "charge_on_the_first_reactants_atoms_e": -0.16, "structure_Å": "Ti 0.00 0.00 0.00; F -0.19 -0.12 1.74; F -1.71 -0.32 -0.32; F 1.85 -0.44 0.31; F 0.22 1.64 -0.52; Ga 2.30 -1.23 -1.43; C 0.19 -1.29 -1.91; H -0.49 -2.08 -1.55; H 0.71 -1.76 -2.78; H -0.41 -0.50 -2.40; C 3.11 0.23 -2.44; H 2.55 1.17 -2.28; H 4.15 0.40 -2.11; H 3.13 0.02 -3.52; C 2.83 -3.07 -1.02; H 2.92 -3.67 -1.94; H 3.81 -3.08 -0.51; H 2.10 -3.55 -0.37"}, {"no_saddle_in_DFT": "The potential has one between an intermediate with both the old and the new bonds and the products' complex. DFT converged one from it, but its descents didn't reach those minima.", "electronic_energy_of_the_potentials_saddle_over_the_free_reactants_kJ_mol": {"ωB97M-V": -4.2, "PW6B95-D3(BJ)": -5.8, "PBE0-D3(BJ)": 4.1, "r²SCAN-D4": -2.8, "range": "9.9 kJ/mol, of values near zero", "signs": "differ"}}], "lowest_complexes_found": [{"what": "the products' complex", "enthalpy_over_the_free_reactants_at_298_K_kJ_mol": {"ωB97M-V": -56.0, "PW6B95-D3(BJ)": -54.1, "PBE0-D3(BJ)": -42.9, "r²SCAN-D4": -50.2, "range": "13.1 kJ/mol, 26% of their mean size", "signs": "agree"}, "entropy_at_298_K_J_mol_K": -149.1, "parting": ["Ti–F 2.01 Å, order 0.45", "Ga–C 4.11 Å, order 0.00"], "forming": ["Ti–C 2.03 Å, order 1.19", "Ga–F 1.95 Å, order 0.43"], "other_bonds_between_the_two": ["F–Ga 1.99 Å, order 0.38"], "charge_on_the_first_reactants_atoms_e": -0.25}, {"what": "an intermediate with both the old and the new bonds", "enthalpy_over_the_free_reactants_at_298_K_kJ_mol": {"ωB97M-V": -0.6, "PW6B95-D3(BJ)": -1.5, "PBE0-D3(BJ)": 2.5, "r²SCAN-D4": -7.8, "range": "10.3 kJ/mol, of values near zero", "signs": "differ"}, "entropy_at_298_K_J_mol_K": -160.3, "parting": ["Ti–F 1.98 Å, order 0.47", "Ga–C 2.24 Å, order 0.36"], "forming": ["Ti–C 2.23 Å, order 0.79", "Ga–F 1.93 Å, order 0.44"], "charge_on_the_first_reactants_atoms_e": -0.21}]}], "run_times": ["search over shapes, conformers and spins, with the learned potential OrbMol-v2, 4 runs (5 to 13 atoms): 16 to 21 s each on 4 vCPUs (AMD EPYC, Intel Xeon).", "ωB97X-D3(BJ) relaxations and vibrations, and single points in four functionals, in PySCF, 2 runs (5 to 8 atoms): 105 to 172 s each on 8 vCPUs (AMD EPYC).", "ωB97X-D3(BJ) relaxations and vibrations, and single points in four functionals, in PySCF, 2 runs (10 to 13 atoms): 203 to 341 s each on 4 vCPUs (AMD EPYC, Intel Xeon).", "search for a reaction's path, with the learned potential OrbMol-v2, 2 runs (18 atoms): 594 to 751 s each on 16 vCPUs (AMD EPYC, Intel Xeon).", "ωB97X-D3(BJ) saddle search and vibrations, and single points in four functionals, in PySCF, 2 runs (18 atoms): 906 to 2,645 s each on 16 vCPUs (AMD EPYC, Intel Xeon).", "ωB97X-D3(BJ) relaxation of a complex, its vibrations, and single points in four functionals, in PySCF, 2 runs (18 atoms): 1,258 to 1,619 s each on 16 vCPUs (AMD EPYC).", "CCSD(T) in a triple-zeta basis, and MP2 in that and a quadruple-zeta one, in PySCF (18 atoms): 9,634 s on 32 vCPUs (AMD EPYC).", "CCSD(T) in a triple-zeta basis, and MP2 in that and a quadruple-zeta one, in PySCF, 4 runs (5 to 13 atoms): 162 to 567 s each on 8 vCPUs (AMD EPYC, Intel Xeon)."]}